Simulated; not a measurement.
{"formula": "AgB2O4", "space_group": "I-42d", "property": "magnetic ground state among collinear orders", "method": {"name": "r²SCAN", "program": "dft", "known_error": "On insulators without a U in our tests, it told rightly whether a magnet has a net moment or is an antiferromagnet in 124 of 135, missed measured ordered moments by 0.4 μB on average, and gave an order to 9 of 22 that really have none. Its competing phases and elements may have used any of our builds. Put on one zero, their energies agreed within 0.13 meV per atom in nine of ten, but about one magnetic run in fifty ended in another state."}, "notes": ["The moments are spins alone, and a site's is that within a sphere whose radius is about 0.4 of its atom's shortest bond.", "A label such as Ag1 counts that element's sites, in the structure's order."], "caution": "Some of these results are doubtful; see the notes after them.", "values": {"magnetic_order": "ferrimagnetic", "kind_of_order_is_decided_in_this_method": false, "net_moment_μB_per_formula_unit": 0.67, "magnetisation_T": 0.11, "site_moments_μB": {"Ag1": [0.46, -0.46], "Ag2": 0.5, "O1": 0.09, "O2": 0.08, "O3": [0.09, -0.09], "O4": 0.11}, "list_of_orders": [{"order": "the ground state's order (spins opposed in half of the Ag1–Ag2 pairs at 3.82 Å, none of the Ag2–Ag2 pairs at 4.66 Å and none at 4.98 Å)", "energy_meV_per_magnetic_atom": -9.7}, {"order": "spins opposed in half of the Ag1–Ag2 pairs at 3.82 Å, half of the Ag2–Ag2 pairs at 4.66 Å and half at 4.98 Å", "energy_meV_per_magnetic_atom": -9.4}, {"order": "spins opposed in half of the Ag1–Ag2 pairs at 3.82 Å, all of the Ag2–Ag2 pairs at 4.66 Å and none at 4.98 Å", "energy_meV_per_magnetic_atom": -9.4}, {"order": "parallel spins", "energy_meV_per_magnetic_atom": 0}, {"order": "spins opposed in all of the Ag1–Ag2 pairs at 3.82 Å, none of the Ag2–Ag2 pairs at 4.66 Å and none at 4.98 Å", "energy_meV_per_magnetic_atom": 3.6}]}, "structure": {"cell": {"a": 11.909, "c": 5.828}, "sites": [["Ag", "4a", 0, 0, 0], ["Ag", "8d", 0.4194, 0.25, 0.125], ["B", "8d", 0.9997, 0.25, 0.125], ["B", "16e", 0.1492, 0.6851, 0.4451], ["O", "8d", 0.2448, 0.25, 0.125], ["O", "8d", 0.5944, 0.25, 0.125], ["O", "16e", 0.0694, 0.6685, 0.2531], ["O", "16e", 0.0724, 0.1821, 0.2794]], "relaxed_in": "r²SCAN", "starting_structure": "a guess, made by putting other elements into another crystal's structure, and relaxing or resizing it with learned potentials"}, "ground_state": {"method": "r²SCAN", "program": "dft", "energy_above_hull_meV_per_atom": 0}, "notes_on_the_results": {"notes": ["By their coarse meshes of k-points, the list's energies can be several meV off.", "The magnetic order is undecided, since the lowest states are too close to rank with confidence. One of them has a net moment of 0.3 μB per formula unit, and the values are for another. Spins are opposed in half of the Ag1–Ag2 pairs at 3.82 Å and in none of the Ag2–Ag2 pairs at 4.66 Å.", "This is the lowest state found from 16 collinear starts. The list's distances and energies, per Ag, are from rougher runs with fewer k-points, on the structure relaxed from parallel spins. With the full k-points, and relaxed only where that promised a gain, this state lies 9.7 meV per Ag below parallel spins. Relaxing this order promised next to no gain, so its structure is the one to which the parallel start relaxed. The list leaves out further states, from −9.2 up.", "Without a U, the gap in r²SCAN of a compound with moments on an open d shell can be several times too narrow."]}}